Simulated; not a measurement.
{"material": "Fd-3m TiW(100) [bcc (100)] on P4₂/mnm SnO₂(100)", "family": "metals on semiconductors and insulators", "design": {"substrate": "SnO2", "film": "TiW", "fit": 1}, "method": "One abrupt interface between two stoichiometric slabs in vacuum, at 0 K, with the film strained to the substrate. Indices are on the axes of each space group's standard setting. Each crystal was relaxed beforehand in r²SCAN+rVV10 in VASP. The learned potential PET-MAD ranked its faces and endings, and with D3 chose the arrangement, and but for magnetic metals and some other magnets set the film's thinning and inner displacements and each slab's far face, which DFT holds as they are. r²SCAN+rVV10 in our DFT code (PAW, 480 eV, dipole correction) relaxed up to 6 Å on each side of the interface, and the same atoms of each slab alone, for up to three pairs of endings. The values are those of the pair with the highest work of separation less the cost of its two cuts, which is the potential's less what the bare slabs gain in DFT. Band edges are those of the unstrained bulk crystals in HSE06, plus any spin–orbit shift from r²SCAN in VASP, lined up by the atoms' potentials in each slab's middle, and followed to the interface along any field there.", "check_against_measurements": {"summary": "The barriers were compared with published measurements on 249 pairs, whatever face was measured and with a pair's two barriers related by its measured gap, and were 0.45 eV off for electrons and 0.53 for holes (root mean square), with the largest misses on wide gaps. Their differences between two substrates under one metal beat predicting none, though for electrons only narrowly without the gaps of over 5 eV, but those between two metals on one substrate didn't: they were 0.44 eV off against 0.38, though 70% of those measured at 0.2 eV or more had the right sign. The works were compared with those of 62 pairs, mostly from liquid drops on ceramics or glass and then raised by 28% (the median by which the solid metals' calculated surface energies exceed their liquids' measured surface tensions), and were 0.76 J/m² too high on average, most of all on nitrides, SiC and diamond, and their differences were worse than predicting none (1.04 against 0.54 J/m²). The dipole is unchecked. Where two metals' barriers were calculated to differ by 0.65 eV or more, the measured difference was typically a third of that, so a ranking of metals is the calculation's, and may not hold in real contacts. The 25 electron barriers that were calculated at 0.6 eV or less, with 1.5 eV or more for holes, were 0.5 eV too low on average. About a fifth of the library was added after this comparison: most of its magnets, ordered alloys and semimetals, every crystal of over 24 atoms, and those with Pr, Nd or a noble gas. Eleven electron barriers with those metals, seven of them Cr's, were then 0.77 eV off, or 0.43 without Cr on BN, which was 2.2 eV too low. Three more were stopped unfinished.", "properties": {"electron barrier": {"bar": "missed, with an error in a change of substrate of 0.63 eV, against a bar of 0.40 and 1.31 for predicting no change", "least_change_taken_as_resolved": "0.65 eV"}, "hole barrier": {"bar": "missed, with an error in a change of substrate of 0.80 eV, against a bar of 0.40 and 1.71 for predicting no change", "least_change_taken_as_resolved": "0.8 eV"}}, "failed": {"a barrier's change between two metals on one substrate": "an error of 0.44 eV, against a bar of 0.40 and 0.38 for predicting no change", "work of separation": "an error in a change of 1.04 J/m², against a bar of 0.45 and 0.54 for predicting no change"}}, "known_limit": "Against measurements of liquid metals on crystals with a gap, this method's works of separation did worse than predicting no change. They are those of ideal, clean faces, and can be many times the measured ones, above all on diamond, SiC and nitrides.", "warnings": ["TiW is a small ordered cell, which stands for a crystal whose mixed atoms are usually disordered.", "Nothing tests how far the two crystals would react in time, or whether this interface could be grown. Other faces, endings or oxygen contents can give very different values."], "caution": "Some of these results are doubtful; see the notes after them.", "substrate": {"formula": "SnO2", "space_group": "P4_2/mnm", "lattice_lengths_A": [4.752, 4.752, 3.205], "face": "(100)", "cells_in_the_ending": 1, "outer_planes_before_relaxing": "O, Sn at 0.9 Å, O at 1.8 Å, O at 2.4 Å", "on_the_relaxed_bare_face": "each element's outermost atom lies at a depth of 0.0 Å for O and 1.0 Å for Sn", "hse06_gap_eV": 2.85, "r2scan_rvv10_gap_without_spin_orbit_coupling_eV": 1.75, "spin_orbit_coupling_included": true, "bare_ionisation_energy_eV": 9.28, "bare_electron_affinity_eV": 6.43}, "film": {"formula": "TiW", "space_group": "Fd-3m", "lattice_lengths_A": [6.341, 6.341, 6.341], "face": "(100)", "cells_in_the_ending": 1, "outer_planes_before_relaxing": "TiW, TiW at 1.6 Å", "on_the_relaxed_bare_face": "each element's outermost atom lies at a depth of 0.0 Å for Ti and 0.2 Å for W", "note": "The lattice lengths are the unstrained crystal's, and the bare levels the strained film's.", "bare_work_function_eV": 3.81}, "fit": "3 cells of TiW(100) on 4 of SnO₂(100), with [001] along [001], in 60.9 Å² and 144 atoms; the film is strained by +1.1% and −0.1% in the plane and −0.7% along its normal", "values": {"electron_barrier_eV": -0.72, "hole_barrier_eV": 3.57, "work_of_separation_J_per_m2": 4.33, "shortest_distance_across_A": 1.89, "interface_dipole_eV": -1.91}, "standard_errors": {"electron_barrier_eV": 0.72, "hole_barrier_eV": 0.72, "interface_dipole_eV": 0.72}, "definitions": {"electron_barrier_eV": "The substrate's conduction edge less the Fermi level.", "hole_barrier_eV": "The Fermi level less the substrate's valence edge.", "work_of_separation_J_per_m2": "The energy to part the interface into two relaxed slabs, with the film still strained.", "shortest_distance_across_A": "The shortest distance between an atom of the substrate and one of the film.", "interface_dipole_eV": "How far joining raises the film's levels against the substrate's, from where a common vacuum level puts them.", "standard_errors": "Rough allowances for tied endings, a field in a slab, charge in r²SCAN's bands or a semimetal's gap on the k-mesh. They aren't statistical, and leave out the method's own error."}, "search": ["the learned potential PET-MAD, with D3's dispersion, relaxed 32 placings, and has a work of separation of 4.51 J/m² for this one", "SnO₂ ends, before relaxing and in one cell of its face, in O, Sn at 0.9 Å, O at 1.8 Å, O at 2.4 Å", "TiW ends, before relaxing and in one cell of its face, in TiW, TiW at 1.6 Å", "TiW's indices are on its ordered cell's axes, and its (100) is the (100) face of its parent bcc"], "other_endings": [], "bonding": "shortest distance across 1.89 Å (Ti–O, the film's atom first); contacts within 1.17 times their covalent radii and 0.7 Å of both atoms' shortest: Ti–O 13.1 per nm² at 1.89–2.15 Å, W–O 13.1 per nm² at 1.89–2.39 Å, W–Sn 3.3 per nm² at 2.87–2.91 Å", "structure": {"cell_A": [[-6.41, 0.0, 0.0], [-3.205, -9.504, 0.0], [0.0, 0.0, 44.8]], "symbols": "O Sn O O Sn O O Sn O O Sn O O Sn O O Sn O O Sn O O Sn O O Sn O O Sn O O Sn O O Sn O O Sn O O Sn O O Sn O O Sn O O Sn O O Sn O O Sn O O Sn O O Sn O O Sn O O Sn O O Sn O O Sn O O Sn O O Sn O O Sn O O Sn O O Sn O O Sn O O Sn O Ti W Ti W Ti W Ti W Ti W Ti W Ti W Ti W Ti W Ti W Ti W Ti W Ti W Ti W Ti W Ti W Ti W Ti W Ti W Ti W Ti W Ti W Ti W Ti W", "substrate_atoms": 96, "positions_from_the_learned_potential_A": [[-6.41, -3.03, 6.71], [-4.81, -2.43, 7.75], [-6.41, -1.33, 8.61], [-4.81, -3.78, 9.27], [-6.41, -4.75, 10.15], [-4.81, -0.93, 11.06], [-6.41, -3.3, 11.61], [-4.81, -2.38, 12.52], [-6.41, -1.45, 13.45], [-4.81, -3.83, 13.98], [-6.41, -4.75, 14.9], [-4.81, -0.92, 15.82], [-6.41, -3.3, 16.35], [-4.81, -2.38, 17.27], [-6.41, -1.45, 18.2], [-4.81, -3.83, 18.73], [-6.41, -4.75, 19.65], [-4.81, -0.88, 20.64], [-6.41, -3.28, 21.11], [-4.82, -2.38, 22.01], [-6.41, -1.5, 23.05], [-4.84, -3.81, 23.55], [-6.44, -4.78, 24.44], [-4.8, -2.36, 27.16], [-3.21, -3.03, 6.71], [-1.6, -2.43, 7.75], [-3.2, -1.33, 8.61], [-1.6, -3.78, 9.27], [-3.21, -4.75, 10.15], [-1.6, -0.93, 11.06], [-3.2, -3.3, 11.61], [-1.6, -2.38, 12.52], [-3.2, -1.45, 13.45], [-1.6, -3.83, 13.98], [-3.2, -4.75, 14.9], [-1.6, -0.92, 15.82], [-3.2, -3.3, 16.35], [-1.6, -2.38, 17.27], [-3.2, -1.45, 18.2], [-1.6, -3.83, 18.73], [-3.2, -4.75, 19.65], [-1.6, -0.89, 20.64], [-3.21, -3.3, 21.13], [-1.6, -2.38, 22.02], [-3.21, -1.53, 23.05], [-1.59, -3.95, 23.38], [-3.2, -4.71, 24.36], [-1.59, -2.27, 25.52], [-6.41, -7.78, 6.71], [-4.81, -7.18, 7.75], [-6.41, -6.08, 8.61], [-4.81, -8.53, 9.27], [-6.41, -9.5, 10.15], [-4.81, -5.68, 11.06], [-6.41, -8.05, 11.61], [-4.81, -7.13, 12.52], [-6.41, -6.2, 13.45], [-4.81, -8.58, 13.98], [-3.2, 0.0, 14.9], [-4.81, -5.68, 15.82], [-6.41, -8.05, 16.35], [-4.81, -7.13, 17.27], [-6.41, -6.2, 18.2], [-4.81, -8.58, 18.73], [-3.2, 0.0, 19.65], [-4.81, -5.63, 20.63], [-6.41, -8.04, 21.11], [-4.8, -7.14, 22.0], [-6.39, -6.3, 23.05], [-4.79, -8.64, 23.47], [-6.41, -9.5, 24.37], [-4.71, -7.18, 26.58], [-3.21, -7.78, 6.71], [-8.01, -7.18, 7.75], [-3.2, -6.08, 8.61], [-8.01, -8.53, 9.27], [-3.21, -9.5, 10.15], [-8.01, -5.68, 11.06], [-3.2, -8.05, 11.61], [-8.01, -7.13, 12.52], [-3.2, -6.2, 13.45], [-8.01, -8.58, 13.98], [0.0, 0.0, 14.9], [-8.01, -5.68, 15.82], [-3.2, -8.05, 16.35], [-8.01, -7.13, 17.27], [-3.2, -6.2, 18.2], [-8.01, -8.58, 18.73], [0.0, 0.0, 19.65], [-8.01, -5.63, 20.63], [-3.2, -8.04, 21.11], [-8.01, -7.12, 22.0], [-3.22, -6.28, 23.03], [-8.0, -8.61, 23.44], [-9.59, -9.45, 24.4], [-8.04, -7.13, 26.64], [-4.82, -7.08, 38.09], [-4.82, -3.93, 37.84], [-6.43, -5.51, 36.52], [-3.22, -5.51, 36.5], [-4.83, -3.92, 34.94], [-4.82, -7.09, 34.9], [-3.22, -5.51, 33.34], [-6.42, -5.51, 33.34], [-4.82, -7.08, 31.78], [-4.82, -3.91, 31.76], [-6.42, -5.47, 30.2], [-3.23, -5.49, 30.2], [-4.84, -3.86, 28.47], [-4.83, -7.09, 28.76], [-3.22, -5.72, 27.0], [-6.49, -5.59, 27.2], [-4.82, -0.74, 38.09], [-8.03, -7.09, 37.84], [-3.22, -8.68, 36.52], [-6.42, -8.68, 36.5], [-8.03, -7.09, 34.94], [-4.82, -0.75, 34.9], [-6.42, -8.67, 33.34], [-3.22, -8.67, 33.34], [-4.82, -0.77, 31.75], [-8.03, -7.08, 31.79], [-3.22, -8.7, 30.2], [-6.42, -8.69, 30.22], [-8.03, -7.11, 28.76], [-4.78, -0.74, 28.58], [-6.39, -8.47, 27.03], [-3.17, -8.66, 27.21], [-1.62, -3.91, 38.09], [-1.62, -0.76, 37.84], [-3.22, -2.34, 36.52], [-6.42, -2.34, 36.5], [-1.62, -0.75, 34.94], [-1.62, -3.92, 34.9], [-6.42, -2.34, 33.34], [-3.22, -2.34, 33.34], [-1.62, -3.92, 31.77], [-1.62, -0.77, 31.77], [-3.22, -2.36, 30.17], [-6.42, -2.35, 30.19], [-1.64, -0.77, 28.61], [-1.62, -3.93, 28.56], [-6.62, -2.02, 26.76], [-2.87, -2.36, 26.91]], "relaxed_positions_A": [[-6.41, -3.03, 6.71], [-4.81, -2.43, 7.75], [-6.41, -1.33, 8.61], [-4.81, -3.78, 9.27], [-6.41, -4.75, 10.15], [-4.81, -0.93, 11.06], [-6.41, -3.3, 11.61], [-4.81, -2.38, 12.52], [-6.41, -1.45, 13.45], [-4.81, -3.83, 13.98], [-6.41, -4.75, 14.9], [-4.81, -0.92, 15.82], [-6.41, -3.3, 16.35], [-4.81, -2.38, 17.27], [-6.41, -1.45, 18.2], [-4.81, -3.83, 18.73], [-6.41, -4.75, 19.65], [-4.81, -0.9, 20.62], [-6.41, -3.29, 21.11], [-4.82, -2.38, 22.03], [-6.41, -1.5, 23.06], [-4.84, -3.81, 23.55], [-6.44, -4.77, 24.46], [-4.75, -2.39, 27.16], [-3.21, -3.03, 6.71], [-1.6, -2.43, 7.75], [-3.2, -1.33, 8.61], [-1.6, -3.78, 9.27], [-3.21, -4.75, 10.15], [-1.6, -0.93, 11.06], [-3.2, -3.3, 11.61], [-1.6, -2.38, 12.52], [-3.2, -1.45, 13.45], [-1.6, -3.83, 13.98], [-3.2, -4.75, 14.9], [-1.6, -0.92, 15.82], [-3.2, -3.3, 16.35], [-1.6, -2.38, 17.27], [-3.2, -1.45, 18.2], [-1.6, -3.83, 18.73], [-3.2, -4.75, 19.65], [-1.6, -0.9, 20.62], [-3.21, -3.3, 21.13], [-1.6, -2.38, 22.04], [-3.21, -1.52, 23.05], [-1.6, -3.96, 23.38], [-3.2, -4.73, 24.39], [-1.55, -2.25, 25.53], [-6.41, -7.78, 6.71], [-4.81, -7.18, 7.75], [-6.41, -6.08, 8.61], [-4.81, -8.53, 9.27], [-6.41, -9.5, 10.15], [-4.81, -5.68, 11.06], [-6.41, -8.05, 11.61], [-4.81, -7.13, 12.52], [-6.41, -6.2, 13.45], [-4.81, -8.58, 13.98], [-3.2, 0.0, 14.9], [-4.81, -5.68, 15.82], [-6.41, -8.05, 16.35], [-4.81, -7.13, 17.27], [-6.41, -6.2, 18.2], [-4.81, -8.58, 18.73], [-3.2, 0.0, 19.65], [-4.81, -5.65, 20.61], [-6.41, -8.04, 21.1], [-4.81, -7.14, 22.0], [-6.39, -6.28, 23.03], [-4.79, -8.64, 23.44], [-6.41, -9.47, 24.38], [-4.76, -7.16, 26.64], [-3.21, -7.78, 6.71], [-8.01, -7.18, 7.75], [-3.2, -6.08, 8.61], [-8.01, -8.53, 9.27], [-3.21, -9.5, 10.15], [-8.01, -5.68, 11.06], [-3.2, -8.05, 11.61], [-8.01, -7.13, 12.52], [-3.2, -6.2, 13.45], [-8.01, -8.58, 13.98], [0.0, 0.0, 14.9], [-8.01, -5.68, 15.82], [-3.2, -8.05, 16.35], [-8.01, -7.13, 17.27], [-3.2, -6.2, 18.2], [-8.01, -8.58, 18.73], [0.0, 0.0, 19.65], [-8.01, -5.65, 20.6], [-3.2, -8.04, 21.08], [-8.01, -7.12, 22.0], [-3.22, -6.26, 22.99], [-8.02, -8.61, 23.43], [-9.61, -9.44, 24.44], [-7.99, -7.16, 26.69], [-4.82, -7.1, 38.12], [-4.82, -3.95, 37.88], [-6.42, -5.53, 36.56], [-3.22, -5.53, 36.54], [-4.82, -3.94, 34.97], [-4.82, -7.11, 34.94], [-3.22, -5.52, 33.38], [-6.42, -5.52, 33.38], [-4.82, -7.11, 31.83], [-4.81, -3.92, 31.8], [-6.42, -5.47, 30.23], [-3.23, -5.51, 30.22], [-4.82, -3.91, 28.48], [-4.82, -7.1, 28.8], [-3.21, -5.79, 27.01], [-6.47, -5.6, 27.21], [-4.82, -0.76, 38.12], [-8.02, -7.11, 37.88], [-3.22, -8.69, 36.56], [-6.42, -8.69, 36.54], [-8.03, -7.11, 34.97], [-4.82, -0.77, 34.94], [-6.42, -8.69, 33.38], [-3.22, -8.69, 33.38], [-4.82, -0.78, 31.77], [-8.02, -7.1, 31.84], [-3.22, -8.72, 30.24], [-6.42, -8.7, 30.24], [-8.02, -7.12, 28.81], [-4.78, -0.78, 28.58], [-6.4, -8.49, 27.07], [-3.17, -8.68, 27.24], [-1.62, -3.93, 38.12], [-1.61, -0.78, 37.88], [-3.22, -2.36, 36.56], [-6.42, -2.36, 36.54], [-1.62, -0.77, 34.97], [-1.61, -3.94, 34.94], [-6.42, -2.36, 33.38], [-3.22, -2.36, 33.38], [-1.61, -3.94, 31.78], [-1.61, -0.79, 31.81], [-3.19, -2.39, 30.17], [-6.41, -2.36, 30.2], [-1.64, -0.78, 28.62], [-1.6, -3.96, 28.56], [-6.6, -2.19, 26.84], [-2.83, -2.4, 26.91]], "largest_force_eV_per_A": 0.077}, "notes_on_the_results": {"warnings": ["The Fermi level has reached r²SCAN's own conduction band, whose carriers hold it back, so the barriers are less sure. The edges are read just behind the relaxed atoms.", "A negative barrier's size isn't reliable, since the edges were corrected after the charge had settled, and the k-mesh misses the band's extremum. It means that there is little or no barrier, and that the other is about the gap.", "The joined cell has rearranged, moving an atom of O in SnO₂ by 2.3 Å, and another search could end elsewhere.", "The crystals have begun to react or mix, and the values include that. These atoms have lost at least half of their shortest bonds to their own crystal, and are bonded to the other: 4 O of SnO₂ (from Sn to Ti)."]}, "run_times": ["structure search with the learned potential PET-MAD and D3 (144 atoms): 278 s on 16 vCPUs (Intel Xeon).", "r²SCAN+rVV10 potentials and edges of a bulk crystal in our DFT code (6 atoms): 6 s on 16 vCPUs (Intel Xeon).", "HSE06 band edges of a bulk crystal in our DFT code (6 atoms): 5 s on 16 vCPUs (AMD EPYC).", "r²SCAN+rVV10 relaxation of a slab in our DFT code, 3 runs (48 to 144 atoms): 70 to 792 s each on 16 vCPUs (AMD EPYC).", "r²SCAN+rVV10 single point of a slab in our DFT code (144 atoms): 242 s on 60 vCPUs (AMD EPYC).", "r²SCAN+rVV10 single point of a slab in our DFT code, 2 runs (48 to 96 atoms): 80 to 151 s each on 16 vCPUs (AMD EPYC)."]}